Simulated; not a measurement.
{"material": "amorphous Si₆₈Mg₃₂ oxide", "family": "silicate, aluminate and oxynitride glasses", "design": {"Al": 0, "Mg": 32, "Sr": 0, "La": 0, "Y": 0, "Sc": 0, "Ta": 0, "Ti": 0, "nitrogen": 0}, "nominal_atomic_percent": {"Si": 25.37, "Mg": 11.94, "O": 62.69}, "method": "One small cell of this glass, which a learned potential quenched from the melt. r²SCAN in the DFT code relaxed the atoms without spin, in a cell whose volume the potential had set, and HSE06 was run on the result. A gap lies between a cell's highest filled and lowest empty levels at Γ, so tail and defect states count. The formation energy is from the elements' crystals and O₂ and N₂ molecules, with no correction. The quench is many orders of magnitude faster than any real melt's, and the glass has no hydrogen or pores, so a deposited film may be denser or lighter. This composition may crystallise or unmix when it is really melted.", "check_against_measurements": "None of these values has been checked against measurements.", "atoms_in_the_cell": {"Mg": 10, "O": 50, "Si": 20}, "shows_crystalline_order": false, "formation_energy_ev_per_atom": -2.914, "r2scan_gap_ev": 4.648, "hse06_gap_ev": 5.754, "relaxation": {"converged": true, "steps": 5, "energy_change_ev": -0.076, "largest_force_left_ev_per_angstrom": 0.033}, "structure_from_the_learned_potential": {"cubic_cell_side_angstrom": 10.33, "positions_angstrom": {"Mg": [[5.566, 0.475, 4.079], [7.124, 8.001, 5.788], [3.506, 4.465, 8.149], [5.819, 4.723, 5.603], [1.016, 5.395, 0.497], [2.368, 0.581, 3.667], [9.97, 0.017, 4.876], [3.132, 3.306, 4.703], [9.621, 6.867, 9.717], [7.795, 2.248, 5.757]], "O": [[1.221, 7.198, 10.023], [5.967, 2.451, 6.382], [5.584, 8.781, 8.047], [6.717, 3.064, 2.312], [9.061, 2.407, 8.704], [4.257, 0.615, 7.355], [0.416, 0.635, 0.408], [6.297, 6.757, 9.435], [8.465, 1.154, 1.572], [1.44, 3.732, 1.6], [9.38, 10.202, 8.234], [9.402, 3.142, 2.969], [5.2, 5.159, 7.583], [2.932, 8.368, 1.355], [4.0, 1.461, 4.876], [4.182, 0.003, 2.64], [9.469, 4.42, 7.151], [9.278, 8.97, 1.359], [1.627, 2.504, 3.834], [2.718, 1.816, 0.147], [9.611, 1.517, 6.233], [0.81, 8.515, 7.206], [0.002, 7.604, 3.371], [5.751, 9.501, 5.589], [5.323, 8.981, 0.42], [8.832, 7.688, 8.267], [9.581, 6.334, 1.267], [7.723, 4.15, 5.258], [4.781, 4.071, 4.034], [9.996, 4.853, 9.588], [5.912, 5.534, 2.194], [2.353, 9.681, 9.51], [7.539, 1.316, 4.024], [4.196, 3.488, 1.578], [1.576, 9.766, 5.059], [1.144, 1.43, 8.336], [5.119, 7.945, 2.802], [3.735, 7.435, 9.364], [9.45, 6.246, 5.305], [8.845, 9.008, 5.912], [1.706, 7.042, 5.243], [6.204, 6.55, 4.714], [7.417, 6.128, 6.937], [0.856, 5.004, 3.762], [0.216, 0.309, 3.012], [3.431, 3.189, 6.678], [7.462, 4.458, 8.93], [2.715, 4.435, 9.896], [7.697, 7.473, 2.814], [3.413, 8.536, 6.548]], "Si": [[6.556, 5.636, 8.288], [8.04, 2.201, 2.734], [6.229, 6.831, 3.14], [5.257, 8.011, 9.438], [4.713, 9.462, 6.84], [9.024, 4.015, 8.679], [9.912, 1.33, 7.821], [9.195, 7.564, 2.193], [9.529, 8.808, 7.397], [0.653, 3.519, 3.073], [1.664, 0.79, 9.749], [2.471, 8.169, 10.117], [4.455, 1.928, 6.405], [9.783, 0.176, 1.614], [2.834, 3.326, 0.715], [4.39, 8.968, 1.799], [0.455, 6.451, 4.41], [8.549, 5.208, 6.109], [5.416, 4.024, 2.54], [1.89, 8.505, 5.991]]}}, "structure_relaxed_by_dft": {"cubic_cell_side_angstrom": 10.33, "positions_angstrom": {"Mg": [[5.561, 0.469, 4.058], [7.108, 8.005, 5.83], [3.526, 4.439, 8.153], [5.821, 4.716, 5.608], [1.027, 5.385, 0.461], [2.341, 0.544, 3.66], [9.95, 0.019, 4.903], [3.142, 3.267, 4.681], [9.629, 6.873, 9.731], [7.791, 2.276, 5.763]], "O": [[1.232, 7.2, 10.038], [5.965, 2.496, 6.385], [5.603, 8.771, 8.001], [6.711, 3.077, 2.302], [9.052, 2.413, 8.731], [4.279, 0.624, 7.346], [0.395, 0.651, 0.443], [6.29, 6.776, 9.424], [8.421, 1.121, 1.579], [1.422, 3.751, 1.589], [9.41, 10.186, 8.273], [9.406, 3.112, 2.964], [5.205, 5.159, 7.59], [2.961, 8.365, 1.349], [4.014, 1.453, 4.876], [4.179, 0.012, 2.62], [9.425, 4.374, 7.117], [9.301, 8.935, 1.354], [1.637, 2.485, 3.805], [2.702, 1.814, 0.168], [9.588, 1.514, 6.266], [0.807, 8.497, 7.216], [0.04, 7.576, 3.353], [5.748, 9.507, 5.569], [5.323, 8.998, 0.387], [8.839, 7.675, 8.279], [9.572, 6.297, 1.26], [7.709, 4.172, 5.202], [4.787, 4.07, 4.043], [10.05, 4.863, 9.524], [5.905, 5.548, 2.208], [2.308, 9.687, 9.525], [7.521, 1.342, 4.034], [4.173, 3.497, 1.608], [1.563, 9.754, 5.068], [1.13, 1.454, 8.36], [5.188, 7.999, 2.785], [3.731, 7.474, 9.332], [9.464, 6.248, 5.311], [8.836, 9.006, 5.946], [1.715, 7.025, 5.257], [6.182, 6.571, 4.722], [7.406, 6.127, 6.911], [0.861, 4.98, 3.789], [0.176, 0.299, 3.034], [3.43, 3.188, 6.668], [7.491, 4.505, 8.936], [2.735, 4.433, 9.902], [7.738, 7.447, 2.845], [3.417, 8.549, 6.538]], "Si": [[6.568, 5.656, 8.281], [8.021, 2.194, 2.729], [6.253, 6.841, 3.145], [5.257, 8.034, 9.406], [4.718, 9.475, 6.819], [9.039, 4.024, 8.668], [9.895, 1.33, 7.849], [9.222, 7.531, 2.19], [9.527, 8.795, 7.421], [0.648, 3.508, 3.064], [1.634, 0.802, 9.767], [2.471, 8.177, 10.12], [4.469, 1.934, 6.398], [9.75, 0.155, 1.63], [2.827, 3.324, 0.728], [4.411, 8.984, 1.778], [0.462, 6.444, 4.415], [8.534, 5.209, 6.081], [5.412, 4.039, 2.55], [1.886, 8.501, 6.009]]}}, "run_times": ["a learned potential's quench at 7 K/ps in LAMMPS, 4 melts to a run, 4 runs (402 atoms): 4,264 to 4,468 s each on 4 vCPUs (AMD EPYC).", "a learned potential's quench of 6 small cells in LAMMPS (80 atoms): 235 s on 4 vCPUs (AMD EPYC).", "r²SCAN relaxation, 6 runs (78 to 80 atoms): 29 to 57 s each on 16 vCPUs (AMD EPYC, Intel Xeon).", "r²SCAN single point, 6 runs (78 to 80 atoms): 5 to 10 s each on 16 vCPUs (AMD EPYC).", "HSE06 single point, 6 runs (78 to 80 atoms): 14 to 22 s each on 16 vCPUs (AMD EPYC)."]}